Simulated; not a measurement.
{"series": "Single impacts of an atom at 25 eV on Si₀.₅Ge₀.₅(100)-(2×1), with one Cl on each dimer atom, along the normal, aimed at a point 0.1 Å from the highest Si atom", "what_changes": "the projectile", "about": "These values are gathered from the members' own records, and the series may have further members that aren't given here. A pair of members is compared in the methods that have both. The methods disagree on it if two put it in opposite orders, each by more than any stated margin, and it's otherwise too close to tell if one is within that margin. Signs are counted likewise. A percentage is null where the mean size is within the margin. Agreement between methods doesn't show that they're right.", "quantities": [{"quantity": "the share of its energy that the projectile takes away, in %", "methods_and_checks": ["Each value is from one trajectory of a neutral atom into a slab at rest, by Born–Oppenheimer dynamics in VASP in the functional that is named. It hasn't been checked against measurements. The periodic cells are small, which can change what leaves and the damage. Such cells were tested against much larger ones with Ar, on a learned potential. Where either cell lost an atom off its top, both lost as many in about 70%. The counts of broken bonds differed by 28% of their mean. Bonds are judged by distance."]}, {"quantity": "the projectile's greatest depth beneath the host's highest atom, in Å", "methods_and_checks": ["Each value is from one trajectory of a neutral atom into a slab at rest, by Born–Oppenheimer dynamics in VASP in the functional that is named. It hasn't been checked against measurements."]}, {"quantity": "the greatest kinetic energy of any of the slab's atoms, in eV", "methods_and_checks": ["Each value is from one trajectory of a neutral atom into a slab at rest, by Born–Oppenheimer dynamics in VASP in the functional that is named. It hasn't been checked against measurements."]}, {"quantity": "the potential energy at the step with the greatest force on the projectile, in eV", "methods_and_checks": ["Single points in VASP on structures from one r²SCAN trajectory for each member, counted from the slab at rest and the projectile far away. All the methods share those structures, and what an impact leaves is partly chance, so their agreement doesn't make a jump between members a trend. No such energy has been checked against a measurement."], "agreement": {"margin": 0.2, "all methods": {"on_each_pair's_order": {"agree": 15, "disagree": 0}}, "r²SCAN+rVV10 against r²SCAN": {"on_each_pair's_order": {"agree": 15, "disagree": 0}, "mean_difference": -0.112, "mean_absolute_difference_as_percent_of_the_mean_size": 1.1}, "PBEsol against r²SCAN": {"on_each_pair's_order": {"agree": 15, "disagree": 0}, "mean_difference": -0.602, "mean_absolute_difference_as_percent_of_the_mean_size": 6.0}, "RPBE against r²SCAN": {"on_each_pair's_order": {"agree": 15, "disagree": 0}, "mean_difference": 0.178, "mean_absolute_difference_as_percent_of_the_mean_size": 1.8}}}, {"quantity": "the lasting energy of the relaxed slab and of all that left it, in eV"}]}